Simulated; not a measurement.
{"property": "energy of slip along a plane", "host": "PbTe", "host_structure": "rock-salt", "slip": "slip by 1/6[-1 -1 2] on (1 1 1)", "series": ["The slip by 1/6[-1 -1 2] on (1 1 1) in rock-salt crystals", "Slip in rock-salt PbTe"], "definition": "It's the generalised stacking-fault energy: the excess over the perfect crystal, for each unit of area, as the crystal above a plane slips on that below. Its highest value is the unstable fault energy, and isn't a dislocation's Peierls barrier. On the straight path the atoms and the cell relax only along the normal. No atom relaxes along the vector, and the plane keeps its smallest cell, so a lower route may exist.", "method": "r²SCAN, with plane waves and PAW, in a leaning periodic cell of 12 atoms with no vacuum, and one slip plane in its 23 Å. The learned potential PET-MAD mapped 99 shifts, up to 0.9 Å to either side of the straight path. It found no route over 4% lower, and r²SCAN's top fell by under 2% when it was shaken and freed sideways. The plane waves faded out smoothly about a cutoff of 330 eV, with Gaussian smearing of 0.05 eV, and energies are taken to zero width. It was relaxed on 6×6×2 k-points, and its energy is on 10×10×3. The DFT code's search for lower electronic states ran on each final structure, and included magnetic ones. HSE06, PBEsol and LDA repeated the highest points and the end as single points on r²SCAN's structures, at 300, 300 and 300 eV. The structures were scaled by 0.986 for PBEsol and 0.976 for LDA, which brings the pure host to that functional's own volume. HSE06 took the coarser mesh, and its energies add r²SCAN's change from that to the finer one. There is no spin–orbit coupling, and no vibration or temperature. Neighbours are listed out to 3.99 Å, or to 1.22 times the nearest one's distance if that is more.", "known_errors": "The energy of slip hasn't been checked against measurements. Cells half as long again moved six curves' tops by 0.3% on average. A search on a wider grid, with about four times the points, found no lower unbroken path for any of 20 curves drawn at random.", "doubts": ["Some of these results are doubtful; see the notes after them."], "geometry_r2SCAN": {"vector_in_the_printed_cells_ang": [-2.31, -1.334, 0.0], "its_length_ang": 2.668, "gap_between_the_atomic_planes_ang": 1.886}, "straight_path": {"highest_energy_mJ_per_m2": {"r2SCAN": 259, "HSE06": 259, "PBEsol": 317, "LDA": 350}, "agreement": "The methods agree on the sign. They span 91, or 31% of their mean size.", "its_share_of_the_vector": 0.8, "steepest_slope_r2SCAN_GPa": 2.15, "curve_r2SCAN": {"share_of_the_vector": [0.1, 0.2, 0.3, 0.4, 0.5, 0.6, 0.7, 0.8, 0.9, 1.0], "energy_mJ_per_m2": [32.8, 87.1, 139, 183, 216, 241, 255, 259, 256, 252], "restoring_stress_GPa": [1.71, 1.96, 1.75, 1.42, 1.06, 0.72, 0.36, 0.03, -0.18, 0.0], "expansion_along_the_normal_ang": [0.16, 0.32, 0.46, 0.56, 0.65, 0.69, 0.72, 0.67, 0.64, 0.59], "gap_on_the_mesh_eV": [1.21, 1.22, 1.2, 1.18, 1.16, 1.17, 1.2, 1.25, 1.32, 1.34], "shortest_distance_across_the_plane_ang": ["Pb–Te 3.28", "Pb–Te 3.28", "Pb–Te 3.30", "Pb–Te 3.32", "Pb–Te 3.35", "Pb–Te 3.37", "Pb–Te 3.40", "Pb–Te 3.42", "Pb–Te 3.47", "Pb–Te 3.54"]}, "at_the_highest_point_r2SCAN": {"on_the_coarser_mesh_mJ_per_m2": 247, "nearest_inequivalent_atoms": [{"element": "Pb", "height_ang": -5.08, "neighbours_ang": "3 Te at 3.160, 3 Te at 3.420", "bader_charge_e": 0.76}, {"element": "Te", "height_ang": -2.94, "neighbours_ang": "3 Pb at 3.188, 3 Pb at 3.420", "bader_charge_e": -0.77}, {"element": "Pb", "height_ang": -1.2, "neighbours_ang": "3 Te at 3.188, 2 Te at 3.423", "bader_charge_e": 0.76}, {"element": "Te", "height_ang": 1.2, "neighbours_ang": "3 Pb at 3.168, 2 Pb at 3.423", "bader_charge_e": -0.76}, {"element": "Pb", "height_ang": 2.91, "neighbours_ang": "3 Te at 3.168, 3 Te at 3.418", "bader_charge_e": 0.77}, {"element": "Te", "height_ang": 5.04, "neighbours_ang": "3 Pb at 3.158, 3 Pb at 3.418", "bader_charge_e": -0.76}], "cell_ang": [[4.621, 0.0, 0.0], [2.31, 4.002, 0.0], [-1.848, -1.067, 23.305]], "atoms_ang": ["Te 4.621 2.668 0.732", "Pb 2.310 1.334 2.426", "Te 0.000 0.000 4.558", "Pb 4.621 2.668 6.251", "Te 2.310 1.334 8.391", "Pb 0.000 0.000 10.137", "Te 2.772 1.601 12.533", "Pb 0.462 0.267 14.242", "Te 5.083 2.935 16.379", "Pb 2.772 1.601 18.070", "Te 0.462 0.267 20.208", "Pb 5.083 2.935 21.900"]}}, "energy_at_the_straight_path's_end_mJ_per_m2": {"r2SCAN": 252, "HSE06": 250, "PBEsol": 287, "LDA": 314}, "perfect_crystal_r2SCAN": {"space_group": "Fm-3m (225)", "unstrained_cell_to_which_the_indices_refer": {"a_ang": 6.535, "b_ang": 6.535, "c_ang": 6.535, "alpha": 90.0, "beta": 90.0, "gamma": 90.0}, "bulk_modulus_at_fixed_shape_and_sites_GPa": 42, "unstrained_gap_eV": 1.09, "atoms": [{"element": "Te", "neighbours_ang": "6 Pb at 3.267", "bader_charge_e": -0.78}, {"element": "Pb", "neighbours_ang": "6 Te at 3.267", "bader_charge_e": 0.78}]}, "notes_on_the_results": {"doubts": ["Bonds far from the fault changed by up to 0.15 Å (5%), so the crystal is soft or unstable, and the energy depends on the cell's height."]}, "run_times": ["r²SCAN relaxation of the perfect crystal, in the DFT code (2 atoms): 7 s on 8 vCPUs (AMD EPYC).", "a search of paths of slip on the learned potential PET-MAD (6 atoms): 36 s on 16 vCPUs (AMD EPYC).", "r²SCAN single points of the perfect crystal, in the DFT code (12 atoms): 26 s on 8 vCPUs (AMD EPYC 9755).", "r²SCAN relaxations and single points along a slip, in the DFT code, 2 runs (12 atoms): 174 to 1,046 s each on 16 vCPUs (AMD EPYC 9755, Intel Xeon 6975P-C).", "HSE06 single points on r²SCAN's structures, in the DFT code (12 atoms): 329 s on 16 vCPUs (Intel Xeon 6975P-C).", "PBEsol search for the perfect crystal's volume, in the DFT code (2 atoms): 6 s on 8 vCPUs (AMD EPYC 9755).", "PBEsol single points on r²SCAN's structures, in the DFT code (12 atoms): 77 s on 16 vCPUs (Intel Xeon 6975P-C).", "LDA search for the perfect crystal's volume, in the DFT code (2 atoms): 6 s on 8 vCPUs (AMD EPYC 9755).", "LDA single points on r²SCAN's structures, in the DFT code (12 atoms): 58 s on 16 vCPUs (AMD EPYC 9755)."]}